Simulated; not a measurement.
{"property": "local vibrational modes of a defect", "host": "α-quartz SiO₂", "formula": "SiO2", "defect": "Al on a site of Si paired with Hf on a site of Si", "symbol": "Al_Si–Hf_Si", "charge": "0", "space_group_of_the_host": "P3_221", "series": ["Local modes of Al on a site of Si paired with another defect, in α-quartz SiO₂", "Local modes of Al_Si–Hf_Si in α-quartz SiO₂, by charge", "Local modes of Al_Si–Hf_Si(0) across hosts"], "method": "Every value is calculated by DFT, and not measured, in the plane-wave PAW program VASP 6.6.1, and is in the meta-GGA r²SCAN unless it's under another method's name. The cell has 72 sites, on the lattice of r²SCAN in our DFT code, with one mean-value k-point, a cutoff of 500 eV and the PAW files Al, Hf_sv_GW, O_GW_new and Si. Each run began with a rough one in PBEsol. The form and spin that it starts from were the lowest at this charge in HSE06, in a search of many sites, shapes and spins in our DFT code, on an earlier build, in which this charge is stable for some Fermi levels. That leaves out states whose carrier spreads into the host's bands. Such a search misses a lower form in about 4% of cases. r²SCAN relaxed that start, and moved the light atom (Al#1) by ±0.02 Å along three axes. The other force constants began as the perfect supercell's in r²SCAN, with guessed springs for new bonds. Those that a local mode needs were then calculated, by further moves along it, until at least 95% of it lay along calculated moves. That analysis is by our own code. To compare methods, the screened hybrid HSE06 and the GGAs PBEsol and RPBE were each set to relax the defect in that cell, and to move it there along the highest of those modes, up to three (only the highest of a degenerate set), allowing for a small change in their shape. All keep that one lattice. Each method's own would change its values. There is no dispersion term, spin–orbit coupling, temperature or zero-point expansion of the lattice.", "lab_check": "For modes of heavier atoms, r²SCAN passed a check against 45 measured lines in semiconductors, with none in an oxide. It found no mode for one. Its harmonic values of the rest were 2.0% off on average and 9% at worst, and its changes between defects in one host were 8% off, with the right sign in 269 of the 270 that were over 3%. HSE06 was about 2% off, and PBEsol and RPBE 3 to 4% too low. Over both H and heavier atoms, 45 isotope shifts were 4.6% off. Most of the measured lines were read in abstracts, reviews and tables, and no mode in a gap of the host's bands was among them.", "known_error": "In 95 defects in oxides, nitrides and other crystals with wide gaps, a cell of about twice this size changed local modes by 0.5% on average and 2.6% at most, but for one that relaxed otherwise. A 2×2×2 k-mesh changed those of about 120 defects by 0.2% on average and 3% at most. Harder PAW files at 950 eV changed 115 defects' modes by 0.5% on average and 7% at most. Moving every atom changed three defects' by at most 0.2%. A mode near a band's edge can count as local in one cell and not in another, and one can be missed if it's weakly localised, above all in a gap, or if it lies mostly on a displaced neighbour. Under 1,000 cm⁻¹ HSE06's values, which come from its forces, are now and then rough. ", "definitions": "A local mode here lies outside the perfect crystal's phonon bands (over 1% above their top, or in a gap and 2.5% clear of them), and has at least 30% of its kinetic energy on the light atoms and their neighbours. The defect's other atoms may have modes of their own, which are given apart, and only where they were calculated and lie over 2% above the bands. The point group is that of the atoms within about 3 Å of the defect, to 0.05 Å. Modes that it makes degenerate are given as one, at their mean, since the cell's shape and its k-points can split them, and can lower the point group too. Wavenumbers are harmonic unless they're called anharmonic, and are for each element's commonest isotope. Whether a mode shows in infrared absorption or Raman scattering isn't calculated. A light atom's force constants and own wavenumbers are with every other atom held, along its three principal axes, and aren't lines of a spectrum. Its quartiles are those of the wavenumbers among which its kinetic energy along that axis is shared once all atoms move. Inside the host's bands these are rough, since they rest mostly on the perfect crystal's force constants, and are no sharp lines. A small v is a vacancy.", "structure_in_r²SCAN": {"shape": "One Al lies 0.42 Å from a 4-fold site of Si, with 4 O at 1.71 to 1.77 Å. One Hf lies on a 4-fold site of Si, with 4 O at 1.91 to 1.98 Å. Those two atoms are 3.35 Å apart.", "point_group": "C1", "atoms_Å": {"Al#1": "0.000 0.000 0.000", "O#2": "-0.564 1.377 -0.837", "O#3": "1.653 -0.099 0.427", "O#4": "-0.948 -0.807 1.225", "O#5": "-0.421 -1.256 -1.179", "Hf#6": "0.805 -2.611 -1.941", "Si#7": "-2.491 -0.652 1.684"}, "largest_force_left_eV/Å": 0.009}, "electrons_in_r²SCAN": {"net_spin_μB": 1, "moments_in_the_atoms'_spheres_μB": {"O#2": 0.06, "O#4": 0.27, "O#5": 0.46}, "least_gap_within_one_spin_at_the_k_point_eV": 0.54, "energies_of_other_net_spins_above_it_unrelaxed_eV": {"3 μB": 6.95}}, "top_of_the_host's_phonon_bands_in_r²SCAN": "1226 cm⁻¹, from the force constants of a perfect cell of 144 sites. Those lack the long-range field of the longest longitudinal optical waves, which may lie higher, or in a gap. Without that field a gap among the optical bands can also close, and a mode in it then isn't listed.", "local_modes": [{"r²SCAN_wavenumber_cm⁻¹": 1001, "degeneracy": 1, "lies": "in the gap between the host's phonon bands, from 861 to 1062 cm⁻¹", "motion": "It's mostly a motion of other atoms, with under a tenth of its kinetic energy on Al#1.", "shares_of_its_kinetic_energy": {"O#4": 0.63, "Si#7": 0.2, "Al#1": 0.06}, "moves_for_a_longest_of_1": {"Al#1": "0.14 0.13 -0.15", "O#3": "-0.08 0.04 -0.08", "O#4": "-0.88 -0.13 0.47", "O#5": "0.02 -0.05 -0.03", "Si#7": "0.40 -0.01 -0.14"}, "changes_of_bonds_with_those_moves": {"Al#1–O#2": -0.16, "Al#1–O#3": -0.18, "Al#1–O#4": 1.1}, "isotopes_in_r²SCAN": [{"change": "¹⁸O in place of ¹⁶O at O#4", "wavenumber_cm⁻¹": 964, "shift_cm⁻¹": -36.5}], "by_method_cm⁻¹": {"r²SCAN": 1001, "HSE06": 1043, "PBEsol": 985, "RPBE": 968}, "methods'_range_as_%_of_their_mean": 7.5}], "light_atoms_in_r²SCAN": [{"atom": "Al#1", "neighbours_Å": {"O#2": 1.707, "O#3": 1.71, "O#4": 1.746, "O#5": 1.773}, "principal_axes": [{"axis": "-0.80 0.39 -0.45", "force_constant_eV/Å²": 37.7, "own_wavenumber_cm⁻¹": 617, "quartiles_cm⁻¹": [280, 590, 740]}, {"axis": "0.55 0.77 -0.32", "force_constant_eV/Å²": 27.9, "own_wavenumber_cm⁻¹": 530, "quartiles_cm⁻¹": [190, 460, 660]}, {"axis": "-0.22 0.50 0.83", "force_constant_eV/Å²": 15.2, "own_wavenumber_cm⁻¹": 391, "quartiles_cm⁻¹": [220, 270, 400]}]}], "bonds_by_method_Å": {"mean from Al#1 to O#2, O#3, O#4 and O#5": {"r²SCAN": 1.734, "HSE06": 1.736, "PBEsol": 1.741, "RPBE": 1.747}}, "host_crystal": {"primitive_cell_Å": ["4.9192 0.0000 0.0000", "-2.4596 4.2602 0.0000", "0.0000 0.0000 5.4160"], "supercell_matrices": {"72 sites": [[-1, -2, -1], [1, 2, -1], [2, 0, -1]]}}, "run_times": ["r²SCAN relaxation, force constants and local modes, in VASP, in the small cell (72 atoms): 3,504 s on 16 vCPUs (AMD EPYC).", "HSE06 relaxation and displacements, in VASP, in the small cell (72 atoms): 4,924 s on 32 vCPUs (AMD EPYC).", "PBEsol relaxation and displacements, in VASP, in the small cell (72 atoms): 1,230 s on 16 vCPUs (AMD EPYC).", "RPBE relaxation and displacements, in VASP, in the small cell (72 atoms): 931 s on 16 vCPUs (AMD EPYC).", "r²SCAN single point at another spin, in VASP, in the small cell (72 atoms): 187 s on 16 vCPUs (AMD EPYC)."]}